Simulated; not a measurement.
{"formula": "Li2MnGeSe4", "space_group": "Pc", "property": "magnetic ground state among collinear orders", "method": {"name": "r²SCAN", "program": "dft", "known_error": "On insulators without a U in our tests, it told rightly whether a magnet has a net moment or is an antiferromagnet in 124 of 135, missed measured ordered moments by 0.4 μB on average, and gave an order to 9 of 22 that really have none. Its competing phases and elements may have used any of our builds. Put on one zero, their energies agreed within 0.13 meV per atom in nine of ten, but about one magnetic run in fifty ended in another state."}, "notes": ["The moments are spins alone, and a site's is that within a sphere whose radius is about 0.4 of its atom's shortest bond."], "caution": "Some of these results are doubtful; see the notes after them.", "values": {"magnetic_order": "antiferromagnetic", "kind_of_order_is_decided_in_this_method": true, "net_moment_μB_per_formula_unit": 0.0, "site_moments_μB": {"Mn": [4.28, -4.28]}, "list_of_orders": [{"order": "the ground state's order (spins opposed in none of the Mn–Mn pairs at 5.86 Å, all at 5.88 Å, all at 6.66 Å, all at 6.97 Å and none at 6.99 Å)", "energy_meV_per_magnetic_atom": -8.4}, {"order": "spins opposed in half of the Mn–Mn pairs at 5.86 Å, half at 5.88 Å, all at 6.66 Å, half at 6.97 Å and half at 6.99 Å", "energy_meV_per_magnetic_atom": -6.9}, {"order": "spins opposed in all of the Mn–Mn pairs at 5.86 Å, none at 5.88 Å, all at 6.66 Å, none at 6.97 Å and all at 6.99 Å", "energy_meV_per_magnetic_atom": -6.4}, {"order": "spins opposed in none of the Mn–Mn pairs at 5.86 Å, all at 5.88 Å, all at 6.66 Å, none at 6.97 Å and all at 6.99 Å", "energy_meV_per_magnetic_atom": -5.8}, {"order": "parallel spins", "energy_meV_per_magnetic_atom": 0}]}, "structure": {"cell": {"a": 6.658, "b": 7.01, "c": 10.612, "beta": 128.58}, "sites": [["Li", "2a", 0, 0.1527, 0], ["Li", "2a", 0.2495, 0.3255, 0.7569], ["Mn", "2a", 0.7392, 0.3226, 0.2474], ["Ge", "2a", 0.4936, 0.1763, 0.5008], ["Se", "2a", 0.1395, 0.186, 0.5023], ["Se", "2a", 0.3746, 0.3284, 0.2641], ["Se", "2a", 0.6138, 0.1411, 0.0013], ["Se", "2a", 0.8453, 0.3323, 0.7354]], "relaxed_in": "r²SCAN", "starting_structure": "a guess, made by putting other elements into another crystal's structure, and relaxing or resizing it with learned potentials"}, "ground_state": {"method": "r²SCAN", "program": "dft", "energy_above_hull_meV_per_atom": 0}, "notes_on_the_results": {"notes": ["By their coarse meshes of k-points, the list's energies can be several meV off.", "Spins are parallel out to 5.86 Å, and opposed in all of the Mn–Mn pairs at 5.88 Å and in all at 6.66 Å. The spins form (110) layers 1.5 to 2.7 Å apart, two up and two down.", "This is the lowest state found from 12 collinear starts. The list's distances and energies, per Mn, are from rougher runs with fewer k-points, on the structure relaxed from parallel spins. With the full k-points, and relaxed only where that promised a gain, this state lies 8.1 meV per Mn below parallel spins. Relaxing this order promised next to no gain, so its structure is the one to which the parallel start relaxed. The list leaves out further states, from −5.5 up.", "Without a U, the gap in r²SCAN of a compound with moments on an open d shell can be several times too narrow."]}}